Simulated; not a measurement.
{"reaction": "Ga(CH3)3 + Si2Cl6 → Ga(SiCl3)(CH3)2 + SiCl3CH3", "what": "Silylation in the gas: CH3 on Ga changes places with SiCl3 on the Si of Si2Cl6.", "about": "One reaction of two uncharged molecules in the gas. The first is a precursor for atomic layer or chemical vapour deposition, a fragment of one or the product of its earlier exchanges, and the other a co-reactant, etchant, by-product or radical that it may meet. Such reactions run where doses overlap, and are only analogues of those on a surface. The reaction was listed by rule, so the same pair may react faster in another way, and its molecules may never have been made. Each is taken as a monomer, though some, such as BH3 and many of Al's, dimerise. Formulas show which atoms are joined, and no multiple bonds.", "method": {"program": "PySCF 2.15.1, in Gaussian basis sets with density fitting. Elements beyond Kr have scalar-relativistic core potentials, and lighter ones no relativity.", "search": "The learned potential OrbMol-v2 searched each molecule's shapes, conformers and spins. It sought the path from random guesses with the bonds half made, and by drawing the free molecules together, and followed each saddle down on both sides. Isomers of one complex are taken to interconvert freely.", "structures": "The lowest few forms of each molecule and the lowest path's saddles were relaxed in ωB97X-D3(BJ), in def2-TZVP with def2-SVP on C and H. So were that path's intermediates, and the reactants' complex and the deepest one where the potential binds them by over 34 kJ/mol, in one whole spin. That functional also gave the harmonic vibrations (by finite differences), the dipoles, the Mayer bond orders and the Hirshfeld charges, whose free atoms are spherical, spin-restricted Hartree–Fock ones.", "energies": "Single points on those structures in def2-TZVPD, with no counterpoise correction. ωB97M-V is the main method, and each molecule has the spin that is lowest in it. Open shells are unrestricted, and so is a singlet saddle, pair's complex or molecule with a partly filled d shell, where ωB97X-D3(BJ) finds that lower. Those states were tested for stability only in that functional, from which the others start. The d⁰ molecules of Cr, Ru and Os were tested too, unless a doubt says otherwise, but are taken as open shells only where all four functionals prefer that by 8 kJ/mol or more, since exact exchange favours it. Other singlet molecules are restricted and untested. r²SCAN has no exact exchange, and usually puts barriers too low. Spin–orbit coupling is left out, but for the levels of free O, OH and halogen atoms, which are from separate first-order PBE0 runs in our DFT code.", "CCSD(T)": "On restricted Hartree–Fock orbitals with a frozen core, in def2-TZVPP, plus MP2's change on going to def2-QZVPP. It isn't extrapolated to a complete basis. Transition metals' outer s and p shells, and the d shells of Ga to Br and In to I, are correlated in these valence bases with no counterpoise correction, which overbinds their saddles and complexes (by up to 26 kJ/mol, or 39%, in a few tests in MP2).", "thermal_terms": "Ideal gases at 1 bar, of rigid rotors with unscaled harmonic vibrations, each in one conformer. The entropy of modes under about 100 cm⁻¹ is damped by Grimme's formula. All the methods share these terms.", "rates": "Transition-state theory from the free reactants over each saddle, with Eckart's tunnelling. That is in series with their meeting, as hard spheres 5 Å across, and with the products' parting, by detailed balance with such a meeting (or for a single product, with its falling apart at kT/h). They're forward rates, in the limit of high pressure, with any complex in a steady state. An error of 10 kJ/mol changes one eightfold at 300 °C. The shared entropies' error can be tenfold too, and isn't in the spread."}, "known_errors": ["Against measurements on small molecules, ωB97M-V missed three of our five marks. Its reaction enthalpies are off by 7 kJ/mol on average (8%) in 27 cases with no transition metal, which passed, and by 20 (24%) in 14 with one, which missed. Its 16 rates of abstraction are off threefold on average, which passed. Its 12 other rates are off twentyfold, and their changes between like cases by 106%, which missed. The worst are its only two of transition metals: Ti(NMe2)4 with NH3 is ten million times too slow, for no known reason, and Fe(CO)4 with H2, which changes spin, 20,000 times too fast. Its 20 activation energies are off by 7 kJ/mol (42%), which missed. In that order CCSD(T), which lacks that Ti case, is off by 6%, 16%, elevenfold, eightfold and 21%. Four more cases have no calculated rate. Nearly all the rates are of silanes and germanes, and none is of Mo, W, Ru, Rh or Ir, nor of an exchange between centres, a silylation, an addition to an oxo or a transfer of O.", "In 47 random cases with a rate, most of them small, a separate search from other random starts gave one over ten times higher in 1 (2%), by 300,000 times, and over ten times lower in 2.", "DFT refines only the potential's lowest saddle for a stage, unless that fails. "], "molecules": {"Ga(CH3)3": {"spin": "singlet", "reacting_bonds": ["Ga–C 1.97 Å, order 1.03"], "charges_e": ["Ga +0.52"], "dipole_D": 0.0, "symmetry_number": 6}, "Si2Cl6": {"spin": "singlet", "reacting_bonds": ["Si–Si 2.31 Å, order 0.90"], "charges_e": ["Si +0.24"], "dipole_D": 0.0, "symmetry_number": 6}, "Ga(SiCl3)(CH3)2": {"spin": "singlet", "reacting_bonds": ["Ga–Si 2.40 Å, order 0.82"], "charges_e": ["Ga +0.44"], "dipole_D": 3.18, "symmetry_number": 2}, "SiCl3CH3": {"spin": "singlet", "reacting_bonds": ["Si–C 1.84 Å, order 1.18"], "charges_e": ["Si +0.36"], "dipole_D": 2.03, "symmetry_number": 3}}, "reaction_enthalpy_at_298_K_kJ_mol": {"ωB97M-V": -60.8, "PW6B95-D3(BJ)": -57.8, "PBE0-D3(BJ)": -56.8, "r²SCAN-D4": -57.4, "CCSD(T)": -55.1, "range": "5.7 kJ/mol, 10% of their mean size", "signs": "agree"}, "of_which_zero_point_kJ_mol": 3.4, "reaction_entropy_at_298_K_J_mol_K": 21.0, "ωB97M-V_reaction_free_energy_at_1_bar_kJ_mol": {"100 °C": -69.0, "200 °C": -71.6, "300 °C": -74.3, "400 °C": -77.1}, "paths": [{"whole_spin": "singlet", "tries": 128, "path": "The lowest found. A lower one may exist.", "stages": [{"saddle_between": "the reactants' complex and the products' complex, by descents on the potential, whose saddle is like this one", "imaginary_mode_cm-1": "129i", "enthalpy_over_the_free_reactants_at_298_K_kJ_mol": {"ωB97M-V": 103.4, "PW6B95-D3(BJ)": 95.9, "PBE0-D3(BJ)": 96.6, "r²SCAN-D4": 101.5, "range": "7.5 kJ/mol, 8% of their mean size", "signs": "agree"}, "of_which_zero_point_kJ_mol": 8.6, "entropy_at_298_K_J_mol_K": -203.2, "parting": ["Ga–C 2.12 Å, order 0.58", "Si–Si 2.34 Å, order 0.90"], "forming": ["Ga–Si 3.42 Å, order 0.00", "Si–C 2.23 Å, order 0.56"], "other_bonds_between_the_two": ["Ga–Cl 2.56 Å, order 0.32"], "charge_on_the_first_reactants_atoms_e": 0.13, "structure_Å": "Ga 0.00 0.00 0.00; C 0.17 -0.82 -1.76; H 0.35 -0.02 -2.49; H -0.78 -1.32 -2.01; H 0.97 -1.56 -1.84; C -0.25 -1.08 1.81; H -1.32 -1.20 1.55; H -0.12 -1.92 2.52; H -0.11 -0.20 2.46; C -0.94 1.66 0.44; H -0.78 2.42 -0.34; H -0.59 2.08 1.40; H -2.02 1.48 0.52; Cl -0.21 -3.56 0.30; Si 1.36 -2.48 1.18; Cl 2.74 -2.90 -0.34; Cl 1.74 -3.69 2.83; Si 2.76 -0.74 1.88; Cl 4.77 -1.04 1.83; Cl 2.35 0.10 3.70; Cl 2.38 0.80 0.48"}], "lowest_complexes_found": [{"what": "the products' complex", "enthalpy_over_the_free_reactants_at_298_K_kJ_mol": {"ωB97M-V": -93.1, "PW6B95-D3(BJ)": -91.1, "PBE0-D3(BJ)": -89.3, "r²SCAN-D4": -87.6, "range": "5.5 kJ/mol, 6% of their mean size", "signs": "agree"}, "entropy_at_298_K_J_mol_K": -160.6, "parting": ["Ga–C 3.91 Å, order 0.00", "Si–Si 4.56 Å, order 0.00"], "forming": ["Ga–Si 2.41 Å, order 0.84", "Si–C 1.83 Å, order 1.20"], "other_bonds_between_the_two": ["Ga–Cl 2.70 Å, order 0.21"], "charge_on_the_first_reactants_atoms_e": 0.01}]}], "rates": {"°C": [100, 200, 300, 400], "log10_rate_constant_cm3_per_molecule_and_s": {"ωB97M-V": [-31.4, -28.1, -25.8, -24.2], "PW6B95-D3(BJ)": [-30.4, -27.3, -25.2, -23.7], "PBE0-D3(BJ)": [-30.5, -27.3, -25.2, -23.7], "r²SCAN-D4": [-31.2, -27.9, -25.7, -24.1], "range": [1.0, 0.8, 0.6, 0.5]}, "ωB97M-V_log10_chance_per_collision": [-21.8, -18.5, -16.3, -14.8], "ωB97M-V_limited_at_300_°C_by": "a saddle", "ωB97M-V_tunnelling_factor_at_the_highest_saddle": [1.0, 1.0, 1.0, 1.0]}, "run_times": ["search over shapes, conformers and spins, with the learned potential OrbMol-v2, 4 runs (8 to 13 atoms): 11 to 23 s each on 4 vCPUs (AMD EPYC, Intel Xeon).", "ωB97X-D3(BJ) relaxations and vibrations, and single points in four functionals, in PySCF (13 atoms): 341 s on 4 vCPUs (Intel Xeon).", "ωB97X-D3(BJ) relaxations and vibrations, and single points in four functionals, in PySCF, 3 runs (8 to 13 atoms): 155 to 821 s each on 8 vCPUs (AMD EPYC).", "search for a reaction's path, with the learned potential OrbMol-v2, 2 runs (21 atoms): 644 to 648 s each on 16 vCPUs (AMD EPYC).", "ωB97X-D3(BJ) saddle search and vibrations, and single points in four functionals, in PySCF (21 atoms): 2,028 s on 32 vCPUs (Intel Xeon).", "ωB97X-D3(BJ) relaxation of a complex, its vibrations, and single points in four functionals, in PySCF (21 atoms): 3,226 s on 32 vCPUs (AMD EPYC).", "CCSD(T) in a triple-zeta basis, and MP2 in that and a quadruple-zeta one, in PySCF, 2 runs (8 to 13 atoms): 288 to 567 s each on 8 vCPUs (AMD EPYC, Intel Xeon).", "CCSD(T) in a triple-zeta basis, and MP2 in that and a quadruple-zeta one, in PySCF, 2 runs (8 to 13 atoms): 1,452 to 3,459 s each on 16 vCPUs (AMD EPYC)."]}